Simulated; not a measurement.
{"formula": "Ca5CrN5", "space_group": "Pbcm", "property": "orbital make-up of the electronic states", "method": {"name": "r²SCAN, with Löwdin's projections of the states", "program": "our DFT code", "known_error": "In our tests on 61 crystals, our DFT code and VASP agreed within 0.05 eV on a centre and 1 point on a share nine times in ten, but another choice of orbitals often changes a share by 10 to 60% of itself, and typically moves a centre by 0.1 eV, or by 0.3 for an early metal's d and 0.7 for a metal's p."}, "notes": ["Our DFT code projects the states on free atoms' orbitals, made orthogonal by Löwdin's method, and our own script averages over energy, so counts and shares are approximate.", "A shell's centre is the mean energy of the middle 80% of its filled states, over all its element's atoms, and its marks are the means around their 10% and 90% points. Its count includes its share of the bonds, so a formally empty shell has one too.", "What a shell has below the lowest energy that is counted, as in the 2s bands of N, O and F, is left out, so its count can be short.", "Energies are from the valence-band top, and states are counted down to −12 eV. A shell may have gaps between its marks, so its centre is a mean and needn't be a level. Weight in a distant band can pull a mark far out, and the centre too.", "The shares of the highest filled and the lowest empty state are means over any states that are degenerate with them. Those within 0.3 eV can differ, since a flatter band nearby can outweigh that state.", "The rest of the states lies in shells that aren't named, such as most elements' outer s, or in no orbital, as between the atoms. Most metals' empty p shells aren't projected on, so their neighbours' counts and shares take in part of that weight.", "The empty d shell of Ca is projected on for the shares, and not for the counts.", "The d shell of Ca is wide enough to take in part of the neighbours' states, so its weight in the filled states can be too high.", "The remaining notes are on the crystal's structure and ground state.", "r²SCAN can choose the wrong magnetic order, or give one to a crystal that really has none."], "caution": "The crystal's structure or ground state is in some doubt; see the notes after the results.", "structure": {"cell": {"a": 5.999, "b": 16.515, "c": 6.717}, "sites": [["Ca", "4c", 0.0432, 0.25, 0], ["Ca", "4d", 0.1842, 0.0805, 0.25], ["Ca", "4d", 0.4924, 0.7375, 0.25], ["Ca", "8e", 0.2972, 0.5769, 0.007], ["Cr", "4d", 0.2841, 0.4066, 0.25], ["N", "4d", 0.005, 0.4407, 0.25], ["N", "4d", 0.1382, 0.6736, 0.25], ["N", "4d", 0.4774, 0.4879, 0.25], ["N", "8e", 0.3576, 0.1542, 0.5304]], "relaxed_in": "r²SCAN", "starting_structure": "a guess, made by putting other elements into another crystal's structure, and relaxing or resizing it with learned potentials"}, "values": {"filled_shells": {"Cr 3d": {"electrons_per_atom": 4.3, "centre_eV": -4.37, "lower_mark_eV": -5.1, "upper_mark_eV": -1.4}, "N 2p": {"electrons_per_atom": 4.6, "centre_eV": -3.32, "lower_mark_eV": -4.8, "upper_mark_eV": -2.1}}, "shares_within_0.3_eV_of_the_valence_band_top_percent": {"Cr 3d": 47, "N 2p": 30, "Ca 3d": 15, "the rest": 7}, "shares_within_0.3_eV_of_the_conduction_band_bottom_percent": {"Cr 3d": 50, "N 2p": 30, "Ca 3d": 14, "the rest": 6}, "shares_of_the_highest_filled_state_percent": {"Cr 3d": 49, "N 2p": 34, "Ca 3d": 12, "the rest": 5}, "shares_of_the_lowest_empty_state_percent": {"Cr 3d": 49, "N 2p": 28, "Ca 3d": 15, "the rest": 8}}, "ground_state": {"method": "r²SCAN", "program": "our DFT code", "energy_above_hull_meV_per_atom": 9, "magnetic_order": "antiferromagnetic", "kind_of_order_is_decided_in_this_method": false}, "notes_on_the_results": {"notes": ["The remaining notes are on the crystal's structure and ground state.", "The magnetic order is undecided, since the lowest states are too close to rank with confidence.", "Calculated moments can open a gap as narrow as this crystal's in one that is really a metal, as r²SCAN's do in TaSe₂, though a real gap may also be wider."]}, "run_times": {"this_property": ["Our DFT code, r²SCAN single point with density of states, 2 runs (44 atoms, 75 k-points, 360-point k-mesh for the density of states, spin-polarised): 11 to 14 min each on 16 vCPUs (AMD EPYC).", "Of these, the runs added for the analysis of the shells (methods run: r²SCAN) used 3.6 vCPU-hours.", "Of these, the runs added for the analysis of the band edges (methods run: r²SCAN) used 2.9 vCPU-hours.", "A calculation may also rest on runs that weren't added for it."]}}